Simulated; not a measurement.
{"series": "Wet etching by water, helped by F⁻, with 3 further water molecules: Si(NH₂)₃ bound to N", "what_changes": "the group that leaves", "about": "These values are gathered from the members' own records, and the series may have further members that aren't given here. A pair of members is compared in the methods that have both. The methods disagree on it if two put it in opposite orders, each by more than any stated margin, and it's otherwise too close to tell if one is within that margin. Signs are counted likewise. A percentage is null where the mean size is within the margin. Agreement between methods doesn't show that they're right.", "quantities": [{"quantity": "the free-energy barrier at 25 °C, in kJ/mol, as the largest rise from the separate reactants, their complex or an intermediate", "methods_and_checks": ["Each cluster is a free molecule, whose name gives the bond that breaks after a dash, or as atoms 1 and 2 of its SMILES, and one step's rate isn't a film's etch rate. The functionals' values are def2-TZVPD single points by PySCF 2.15.1, in SMD water unless another continuum is named, on B3LYP-D4's structures, which a learned potential proposed, and with B3LYP-D4's vibrations. Any CCSD(T) is Psi4 1.11's DLPNO, with MP2's correction to the basis limit and ωB97M-V's solvation. The separate reactants are the cluster alone, and the etchant with its waters, each at 1 mol/L but for water, which is pure. Every method's barrier is along the path whose top is the lowest found by ωB97M-V, though it may start from a minimum beside that path, and every method's highest free energy is on that same path, which needn't be the lowest by the other methods. These calculations missed their check against measurements. ωB97M-V's barriers are 13 kJ/mol (17%) off on average for molecules in water, and order 49 of 53 clearly different pairs rightly, but its differences are about as far off as the measured ones are large. Against films' etch rates it's 27 kJ/mol (30%) off for Si, Ge and their compounds, and 44 (54%) too low for metals' oxides. It orders only 24 of 35 clear pairs of films rightly, and wrongly makes nitride faster than silica in dilute HF, and Ge slower than Si in H₂O₂.", "Water's own path also runs in such a bath, so a barrier above water's doesn't mean that this etchant slows the step."], "members": [{"member": "Si(NH₂)₃–NH₂", "note": "Associative.", "ωB97M-V": 110.5, "PBE0-D3(BJ)": 104.3, "r²SCAN-D4": 96.0, "LC-ωPBE-D3(BJ)": 111.0, "CCSD(T)": 120.9, "ωB97M-V in C-PCM": 115.1}, {"member": "Si(NH₂)₃–NHSiH₃", "note": "Associative.", "ωB97M-V": 106.4, "PBE0-D3(BJ)": 92.9, "r²SCAN-D4": 85.1, "LC-ωPBE-D3(BJ)": 101.1, "ωB97M-V in C-PCM": 107.9}, {"member": "Si(NH₂)₃–N(SiH₃)₂", "note": "Associative.", "ωB97M-V": 110.7, "PBE0-D3(BJ)": 100.6, "r²SCAN-D4": 90.0, "LC-ωPBE-D3(BJ)": 106.1, "ωB97M-V in C-PCM": 116.1}], "agreement": {"margin": 4.0, "all methods": {"on_each_member's_sign": {"agree": 3, "disagree": 0}, "on_each_pair's_order": {"agree": 2, "disagree": 0, "too_close_to_tell": 1}}, "PBE0-D3(BJ) against ωB97M-V": {"on_each_member's_sign": {"agree": 3, "disagree": 0}, "on_each_pair's_order": {"agree": 2, "disagree": 0, "too_close_to_tell": 1}, "mean_difference": -9.93, "mean_absolute_difference_as_percent_of_the_mean_size": 9.1, "mean_absolute_difference_in_changes_between_members_as_percent_of_their_mean_size": null}, "r²SCAN-D4 against ωB97M-V": {"on_each_member's_sign": {"agree": 3, "disagree": 0}, "on_each_pair's_order": {"agree": 2, "disagree": 0, "too_close_to_tell": 1}, "mean_difference": -18.8, "mean_absolute_difference_as_percent_of_the_mean_size": 17.2, "mean_absolute_difference_in_changes_between_members_as_percent_of_their_mean_size": null}, "LC-ωPBE-D3(BJ) against ωB97M-V": {"on_each_member's_sign": {"agree": 3, "disagree": 0}, "on_each_pair's_order": {"agree": 2, "disagree": 0, "too_close_to_tell": 1}, "mean_difference": -3.13, "mean_absolute_difference_as_percent_of_the_mean_size": 3.2, "mean_absolute_difference_in_changes_between_members_as_percent_of_their_mean_size": null}, "ωB97M-V in C-PCM against ωB97M-V": {"on_each_member's_sign": {"agree": 3, "disagree": 0}, "on_each_pair's_order": {"agree": 2, "disagree": 0, "too_close_to_tell": 1}, "mean_difference": 3.83, "mean_absolute_difference_as_percent_of_the_mean_size": 3.5, "mean_absolute_difference_in_changes_between_members_as_percent_of_their_mean_size": null}}}, {"quantity": "the path's highest free energy above the separate reactants at 25 °C, in kJ/mol", "methods_and_checks": ["Each cluster is a free molecule, whose name gives the bond that breaks after a dash, or as atoms 1 and 2 of its SMILES, and one step's rate isn't a film's etch rate. The functionals' values are def2-TZVPD single points by PySCF 2.15.1, in SMD water unless another continuum is named, on B3LYP-D4's structures, which a learned potential proposed, and with B3LYP-D4's vibrations. Any CCSD(T) is Psi4 1.11's DLPNO, with MP2's correction to the basis limit and ωB97M-V's solvation. The separate reactants are the cluster alone, and the etchant with its waters, each at 1 mol/L but for water, which is pure. Every method's barrier is along the path whose top is the lowest found by ωB97M-V, though it may start from a minimum beside that path, and every method's highest free energy is on that same path, which needn't be the lowest by the other methods. These calculations missed their check against measurements. ωB97M-V's barriers are 13 kJ/mol (17%) off on average for molecules in water, and order 49 of 53 clearly different pairs rightly, but its differences are about as far off as the measured ones are large. Against films' etch rates it's 27 kJ/mol (30%) off for Si, Ge and their compounds, and 44 (54%) too low for metals' oxides. It orders only 24 of 35 clear pairs of films rightly, and wrongly makes nitride faster than silica in dilute HF, and Ge slower than Si in H₂O₂.", "Water's own path also runs in such a bath, so a barrier above water's doesn't mean that this etchant slows the step."], "members": [{"member": "Si(NH₂)₃–NH₂", "ωB97M-V": 110.5, "PBE0-D3(BJ)": 104.3, "r²SCAN-D4": 96.0, "LC-ωPBE-D3(BJ)": 111.0, "CCSD(T)": 120.9, "ωB97M-V in C-PCM": 115.1}, {"member": "Si(NH₂)₃–NHSiH₃", "ωB97M-V": 106.4, "PBE0-D3(BJ)": 92.9, "r²SCAN-D4": 85.1, "LC-ωPBE-D3(BJ)": 101.1, "ωB97M-V in C-PCM": 107.9}, {"member": "Si(NH₂)₃–N(SiH₃)₂", "ωB97M-V": 110.7, "PBE0-D3(BJ)": 100.6, "r²SCAN-D4": 90.0, "LC-ωPBE-D3(BJ)": 106.1, "ωB97M-V in C-PCM": 116.1}], "agreement": {"margin": 4.0, "all methods": {"on_each_member's_sign": {"agree": 3, "disagree": 0}, "on_each_pair's_order": {"agree": 2, "disagree": 0, "too_close_to_tell": 1}}, "PBE0-D3(BJ) against ωB97M-V": {"on_each_member's_sign": {"agree": 3, "disagree": 0}, "on_each_pair's_order": {"agree": 2, "disagree": 0, "too_close_to_tell": 1}, "mean_difference": -9.93, "mean_absolute_difference_as_percent_of_the_mean_size": 9.1, "mean_absolute_difference_in_changes_between_members_as_percent_of_their_mean_size": null}, "r²SCAN-D4 against ωB97M-V": {"on_each_member's_sign": {"agree": 3, "disagree": 0}, "on_each_pair's_order": {"agree": 2, "disagree": 0, "too_close_to_tell": 1}, "mean_difference": -18.8, "mean_absolute_difference_as_percent_of_the_mean_size": 17.2, "mean_absolute_difference_in_changes_between_members_as_percent_of_their_mean_size": null}, "LC-ωPBE-D3(BJ) against ωB97M-V": {"on_each_member's_sign": {"agree": 3, "disagree": 0}, "on_each_pair's_order": {"agree": 2, "disagree": 0, "too_close_to_tell": 1}, "mean_difference": -3.13, "mean_absolute_difference_as_percent_of_the_mean_size": 3.2, "mean_absolute_difference_in_changes_between_members_as_percent_of_their_mean_size": null}, "ωB97M-V in C-PCM against ωB97M-V": {"on_each_member's_sign": {"agree": 3, "disagree": 0}, "on_each_pair's_order": {"agree": 2, "disagree": 0, "too_close_to_tell": 1}, "mean_difference": 3.83, "mean_absolute_difference_as_percent_of_the_mean_size": 3.5, "mean_absolute_difference_in_changes_between_members_as_percent_of_their_mean_size": null}}}]}